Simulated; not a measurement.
{"series": "Guests on sites of W at the coherent twin boundary on (1 1 2) in bcc W", "what_changes": "the guest", "about": "These values are gathered from the members' own records, and the series may have further members that aren't given here. A pair of members is compared in the methods that have both. The methods disagree on it if two put it in opposite orders, each by more than any stated margin, and it's otherwise too close to tell if one is within that margin. Signs are counted likewise. A percentage is null where the mean size is within the margin. Agreement between methods doesn't show that they're right.", "quantities": [{"quantity": "the segregation energy on the site nearest the fault's middle, in eV", "methods_and_checks": ["Each energy is against a site far from the fault, and is negative where the fault binds the guest. r²SCAN relaxed a member in our DFT code, with plane waves and PAW, and any other functional is a single point on that structure, scaled to its own volume but for HSE06 and TASK. These segregation energies haven't been checked against measurements."], "members": [{"member": "a vacancy of W", "note": "The two farthest sites differ by 0.029 eV, or 5% of the largest energy near the fault, so the reference is that uncertain.", "r2SCAN": 0.242, "PBEsol": 0.308, "RPBE": 0.289}, {"member": "Li on a site of W", "note": "The two farthest sites differ by 0.029 eV, or 10% of the largest energy near the fault, so the reference is that uncertain.", "r2SCAN": 0.19, "PBEsol": 0.245, "RPBE": 0.225}, {"member": "Be on a site of W", "r2SCAN": 0.215, "PBEsol": 0.244, "RPBE": 0.238}, {"member": "Mg on a site of W", "note": "The two farthest sites differ by 0.026 eV, or 16% of the largest energy near the fault, so the reference is that uncertain.", "r2SCAN": 0.054, "PBEsol": 0.092, "RPBE": 0.075}, {"member": "Al on a site of W", "r2SCAN": 0.076, "PBEsol": 0.092, "RPBE": 0.088}, {"member": "Si on a site of W", "r2SCAN": 0.007, "PBEsol": 0.017, "RPBE": 0.014}, {"member": "P on a site of W", "r2SCAN": -0.158, "PBEsol": -0.109, "RPBE": -0.116}, {"member": "S on a site of W", "note": "The two farthest sites differ by 0.041 eV, or 5% of the largest energy near the fault, so the reference is that uncertain. The guest lies 0.47 Å off its site at the reference, and not every direction was tried at each site. ", "r2SCAN": -0.371, "PBEsol": -0.182, "RPBE": -0.226}, {"member": "Ca on a site of W", "note": "The two farthest sites differ by 0.031 eV, or 9% of the largest energy near the fault, so the reference is that uncertain.", "r2SCAN": -0.176, "PBEsol": -0.085, "RPBE": -0.139}, {"member": "Sc on a site of W", "r2SCAN": -0.04, "PBEsol": 0.031, "RPBE": -0.009}, {"member": "Ti on a site of W", "r2SCAN": 0.097, "PBEsol": 0.144, "RPBE": 0.115}, {"member": "V on a site of W", "r2SCAN": 0.166, "PBEsol": 0.174, "RPBE": 0.159}, {"member": "Cr on a site of W", "note": "The guest's moment differs by over 1 μB between sites, so their energies are of unlike magnetic states. In PBEsol the largest moments at the main sites are 0, 0 and 0 μB, unlike r²SCAN's, so its energies are of another magnetic state. In RPBE the largest moments at the main sites are 0, 0 and 0 μB, unlike r²SCAN's, so its energies are of another magnetic state.", "r2SCAN": 0.107, "PBEsol": 0.09, "RPBE": 0.087}, {"member": "Mn on a site of W", "note": "In PBEsol the largest moments at the main sites are 2.02, 1.92 and 1.77 μB, unlike r²SCAN's, so its energies are of another magnetic state.", "r2SCAN": -0.032, "PBEsol": -0.033, "RPBE": -0.018}, {"member": "Fe on a site of W", "r2SCAN": 0.096, "PBEsol": 0.045, "RPBE": 0.079}, {"member": "Co on a site of W", "note": "In PBEsol the largest moments at the main sites are 1.47, 0.96 and 1.2 μB, unlike r²SCAN's, so its energies are of another magnetic state.", "r2SCAN": 0.169, "PBEsol": -0.076, "RPBE": -0.006}, {"member": "Ni on a site of W", "r2SCAN": -0.138, "PBEsol": -0.125, "RPBE": -0.116}, {"member": "Cu on a site of W", "r2SCAN": -0.004, "PBEsol": 0.019, "RPBE": 0.017}, {"member": "Zn on a site of W", "r2SCAN": 0.078, "PBEsol": 0.104, "RPBE": 0.092}, {"member": "Ga on a site of W", "r2SCAN": 0.036, "PBEsol": 0.051, "RPBE": 0.044}, {"member": "Ge on a site of W", "r2SCAN": -0.057, "PBEsol": -0.042, "RPBE": -0.046}, {"member": "As on a site of W", "r2SCAN": -0.188, "PBEsol": -0.146, "RPBE": -0.148}, {"member": "Se on a site of W", "r2SCAN": -0.253, "PBEsol": -0.17, "RPBE": -0.182}, {"member": "Y on a site of W", "note": "The two farthest sites differ by 0.026 eV, or 8% of the largest energy near the fault, so the reference is that uncertain.", "r2SCAN": -0.267, "PBEsol": -0.175, "RPBE": -0.224}, {"member": "Zr on a site of W", "r2SCAN": -0.113, "PBEsol": -0.048, "RPBE": -0.079}, {"member": "Nb on a site of W", "r2SCAN": 0.005, "PBEsol": 0.037, "RPBE": 0.023}, {"member": "Mo on a site of W", "r2SCAN": -0.006, "PBEsol": -0.003, "RPBE": -0.005}, {"member": "Ru on a site of W", "r2SCAN": -0.496, "PBEsol": -0.457, "RPBE": -0.452}, {"member": "Rh on a site of W", "r2SCAN": -0.607, "PBEsol": -0.55, "RPBE": -0.538}, {"member": "Pd on a site of W", "r2SCAN": -0.481, "PBEsol": -0.441, "RPBE": -0.423}, {"member": "Ag on a site of W", "r2SCAN": -0.282, "PBEsol": -0.245, "RPBE": -0.238}, {"member": "Cd on a site of W", "r2SCAN": -0.171, "PBEsol": -0.139, "RPBE": -0.143}, {"member": "In on a site of W", "r2SCAN": -0.167, "PBEsol": -0.146, "RPBE": -0.149}, {"member": "Sn on a site of W", "r2SCAN": -0.222, "PBEsol": -0.208, "RPBE": -0.208}, {"member": "Sb on a site of W", "r2SCAN": -0.323, "PBEsol": -0.303, "RPBE": -0.303}, {"member": "Te on a site of W", "r2SCAN": -0.438, "PBEsol": -0.387, "RPBE": -0.387}, {"member": "La on a site of W", "r2SCAN": -0.269, "PBEsol": -0.176, "RPBE": -0.261}, {"member": "Hf on a site of W", "r2SCAN": -0.094, "PBEsol": -0.04, "RPBE": -0.075}, {"member": "Ta on a site of W", "note": "r²SCAN in VASP gave no result, as its run crashed, or ran out of time or memory.", "r2SCAN": -0.005, "PBEsol": 0.022, "RPBE": 0.005}, {"member": "Re on a site of W", "r2SCAN": -0.154, "PBEsol": -0.163, "RPBE": -0.153}, {"member": "Os on a site of W", "r2SCAN": -0.458, "PBEsol": -0.442, "RPBE": -0.43}, {"member": "Ir on a site of W", "r2SCAN": -0.691, "PBEsol": -0.643, "RPBE": -0.625}, {"member": "Pt on a site of W", "r2SCAN": -0.673, "PBEsol": -0.629, "RPBE": -0.602}, {"member": "Au on a site of W", "r2SCAN": -0.496, "PBEsol": -0.462, "RPBE": -0.435}, {"member": "Pb on a site of W", "r2SCAN": -0.357, "PBEsol": -0.336, "RPBE": -0.333}, {"member": "Bi on a site of W", "r2SCAN": -0.457, "PBEsol": -0.431, "RPBE": -0.427}], "agreement": {"margin": 0.01, "all methods": {"on_each_member's_sign": {"agree": 39, "disagree": 2, "too_close_to_tell": 5}, "on_each_pair's_order": {"agree": 948, "disagree": 40, "too_close_to_tell": 47}}, "PBEsol against r2SCAN": {"on_each_member's_sign": {"agree": 39, "disagree": 2, "too_close_to_tell": 5}, "on_each_pair's_order": {"agree": 953, "disagree": 38, "too_close_to_tell": 44}, "mean_difference": 0.0311, "mean_absolute_difference_as_percent_of_the_mean_size": 20.4, "mean_absolute_difference_in_changes_between_members_as_percent_of_their_mean_size": 17.2}, "RPBE against r2SCAN": {"on_each_member's_sign": {"agree": 39, "disagree": 0, "too_close_to_tell": 7}, "on_each_pair's_order": {"agree": 974, "disagree": 19, "too_close_to_tell": 42}, "mean_difference": 0.0252, "mean_absolute_difference_as_percent_of_the_mean_size": 15.7, "mean_absolute_difference_in_changes_between_members_as_percent_of_their_mean_size": 13.1}}}, {"quantity": "the segregation energy on the next site, 1.4 Å from the fault's middle, in eV", "methods_and_checks": ["Each energy is against a site far from the fault, and is negative where the fault binds the guest. r²SCAN relaxed a member in our DFT code, with plane waves and PAW, and any other functional is a single point on that structure, scaled to its own volume but for HSE06 and TASK. These segregation energies haven't been checked against measurements."], "members": [{"member": "a vacancy of W", "note": "The two farthest sites differ by 0.029 eV, or 5% of the largest energy near the fault, so the reference is that uncertain.", "r2SCAN": -0.573, "PBEsol": -0.436, "RPBE": -0.457}, {"member": "Li on a site of W", "note": "The two farthest sites differ by 0.029 eV, or 10% of the largest energy near the fault, so the reference is that uncertain.", "r2SCAN": -0.282, "PBEsol": -0.176, "RPBE": -0.2}, {"member": "Be on a site of W", "r2SCAN": -0.348, "PBEsol": -0.264, "RPBE": -0.281}, {"member": "Mg on a site of W", "note": "The two farthest sites differ by 0.026 eV, or 16% of the largest energy near the fault, so the reference is that uncertain.", "r2SCAN": -0.166, "PBEsol": -0.093, "RPBE": -0.116}, {"member": "Al on a site of W", "r2SCAN": -0.174, "PBEsol": -0.125, "RPBE": -0.142}, {"member": "Si on a site of W", "r2SCAN": -0.366, "PBEsol": -0.311, "RPBE": -0.331}, {"member": "P on a site of W", "r2SCAN": -0.693, "PBEsol": -0.572, "RPBE": -0.595}, {"member": "S on a site of W", "note": "The two farthest sites differ by 0.041 eV, or 5% of the largest energy near the fault, so the reference is that uncertain. The guest lies 0.47 Å off its site at the reference, and not every direction was tried at each site. ", "r2SCAN": -0.776, "PBEsol": -0.596, "RPBE": -0.605}, {"member": "Ca on a site of W", "note": "The two farthest sites differ by 0.031 eV, or 9% of the largest energy near the fault, so the reference is that uncertain.", "r2SCAN": -0.339, "PBEsol": -0.214, "RPBE": -0.257}, {"member": "Sc on a site of W", "r2SCAN": -0.019, "PBEsol": 0.06, "RPBE": 0.024}, {"member": "Ti on a site of W", "r2SCAN": 0.127, "PBEsol": 0.172, "RPBE": 0.145}, {"member": "V on a site of W", "r2SCAN": 0.077, "PBEsol": 0.098, "RPBE": 0.085}, {"member": "Cr on a site of W", "note": "The guest's moment differs by over 1 μB between sites, so their energies are of unlike magnetic states. In PBEsol the largest moments at the main sites are 0, 0 and 0 μB, unlike r²SCAN's, so its energies are of another magnetic state. In RPBE the largest moments at the main sites are 0, 0 and 0 μB, unlike r²SCAN's, so its energies are of another magnetic state.", "r2SCAN": -0.121, "PBEsol": -0.11, "RPBE": -0.109}, {"member": "Mn on a site of W", "note": "In PBEsol the largest moments at the main sites are 2.02, 1.92 and 1.77 μB, unlike r²SCAN's, so its energies are of another magnetic state.", "r2SCAN": -0.254, "PBEsol": -0.26, "RPBE": -0.233}, {"member": "Fe on a site of W", "r2SCAN": -0.304, "PBEsol": -0.339, "RPBE": -0.309}, {"member": "Co on a site of W", "note": "In PBEsol the largest moments at the main sites are 1.47, 0.96 and 1.2 μB, unlike r²SCAN's, so its energies are of another magnetic state.", "r2SCAN": -0.461, "PBEsol": -0.502, "RPBE": -0.458}, {"member": "Ni on a site of W", "r2SCAN": -0.636, "PBEsol": -0.585, "RPBE": -0.564}, {"member": "Cu on a site of W", "r2SCAN": -0.538, "PBEsol": -0.465, "RPBE": -0.46}, {"member": "Zn on a site of W", "r2SCAN": -0.38, "PBEsol": -0.312, "RPBE": -0.315}, {"member": "Ga on a site of W", "r2SCAN": -0.351, "PBEsol": -0.294, "RPBE": -0.299}, {"member": "Ge on a site of W", "r2SCAN": -0.451, "PBEsol": -0.388, "RPBE": -0.397}, {"member": "As on a site of W", "r2SCAN": -0.624, "PBEsol": -0.516, "RPBE": -0.528}, {"member": "Se on a site of W", "r2SCAN": -0.675, "PBEsol": -0.519, "RPBE": -0.527}, {"member": "Y on a site of W", "note": "The two farthest sites differ by 0.026 eV, or 8% of the largest energy near the fault, so the reference is that uncertain.", "r2SCAN": -0.335, "PBEsol": -0.232, "RPBE": -0.258}, {"member": "Zr on a site of W", "r2SCAN": -0.048, "PBEsol": 0.009, "RPBE": -0.007}, {"member": "Nb on a site of W", "r2SCAN": 0.049, "PBEsol": 0.074, "RPBE": 0.066}, {"member": "Mo on a site of W", "r2SCAN": -0.049, "PBEsol": -0.041, "RPBE": -0.042}, {"member": "Ru on a site of W", "r2SCAN": -0.607, "PBEsol": -0.576, "RPBE": -0.562}, {"member": "Rh on a site of W", "r2SCAN": -0.77, "PBEsol": -0.721, "RPBE": -0.7}, {"member": "Pd on a site of W", "r2SCAN": -0.755, "PBEsol": -0.696, "RPBE": -0.678}, {"member": "Ag on a site of W", "r2SCAN": -0.621, "PBEsol": -0.551, "RPBE": -0.544}, {"member": "Cd on a site of W", "r2SCAN": -0.455, "PBEsol": -0.394, "RPBE": -0.394}, {"member": "In on a site of W", "r2SCAN": -0.374, "PBEsol": -0.33, "RPBE": -0.332}, {"member": "Sn on a site of W", "r2SCAN": -0.388, "PBEsol": -0.354, "RPBE": -0.357}, {"member": "Sb on a site of W", "r2SCAN": -0.485, "PBEsol": -0.445, "RPBE": -0.453}, {"member": "Te on a site of W", "r2SCAN": -0.64, "PBEsol": -0.56, "RPBE": -0.572}, {"member": "La on a site of W", "r2SCAN": -0.824, "PBEsol": -0.671, "RPBE": -0.71}, {"member": "Hf on a site of W", "r2SCAN": 0.018, "PBEsol": 0.062, "RPBE": 0.039}, {"member": "Ta on a site of W", "note": "r²SCAN in VASP gave no result, as its run crashed, or ran out of time or memory.", "r2SCAN": 0.089, "PBEsol": 0.105, "RPBE": 0.095}, {"member": "Re on a site of W", "r2SCAN": -0.224, "PBEsol": -0.228, "RPBE": -0.219}, {"member": "Os on a site of W", "r2SCAN": -0.545, "PBEsol": -0.535, "RPBE": -0.52}, {"member": "Ir on a site of W", "r2SCAN": -0.804, "PBEsol": -0.766, "RPBE": -0.745}, {"member": "Pt on a site of W", "r2SCAN": -0.866, "PBEsol": -0.817, "RPBE": -0.792}, {"member": "Au on a site of W", "r2SCAN": -0.789, "PBEsol": -0.726, "RPBE": -0.707}, {"member": "Pb on a site of W", "r2SCAN": -0.571, "PBEsol": -0.521, "RPBE": -0.521}, {"member": "Bi on a site of W", "r2SCAN": -0.647, "PBEsol": -0.591, "RPBE": -0.596}], "agreement": {"margin": 0.01, "all methods": {"on_each_member's_sign": {"agree": 44, "disagree": 1, "too_close_to_tell": 1}, "on_each_pair's_order": {"agree": 965, "disagree": 36, "too_close_to_tell": 34}}, "PBEsol against r2SCAN": {"on_each_member's_sign": {"agree": 44, "disagree": 1, "too_close_to_tell": 1}, "on_each_pair's_order": {"agree": 967, "disagree": 35, "too_close_to_tell": 33}, "mean_difference": 0.059, "mean_absolute_difference_as_percent_of_the_mean_size": 14.7, "mean_absolute_difference_in_changes_between_members_as_percent_of_their_mean_size": 16.0}, "RPBE against r2SCAN": {"on_each_member's_sign": {"agree": 44, "disagree": 1, "too_close_to_tell": 1}, "on_each_pair's_order": {"agree": 978, "disagree": 16, "too_close_to_tell": 41}, "mean_difference": 0.055, "mean_absolute_difference_as_percent_of_the_mean_size": 12.9, "mean_absolute_difference_in_changes_between_members_as_percent_of_their_mean_size": 13.1}}}]}